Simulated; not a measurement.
{"formula": "RbBeAsO4", "space_group": "Pna2_1", "property": "orbital make-up of the electronic states", "method": {"name": "r²SCAN, with Löwdin's projections of the states", "program": "our DFT code", "known_error": "In our tests on 61 crystals, our DFT code and VASP agreed within 0.05 eV on a centre and 1 point on a share nine times in ten, but another choice of orbitals often changes a share by 10 to 60% of itself, and typically moves a centre by 0.1 eV, or by 0.3 for an early metal's d and 0.7 for a metal's p."}, "notes": ["Our DFT code projects the states on free atoms' orbitals, made orthogonal by Löwdin's method, and our own script averages over energy, so counts and shares are approximate.", "A shell's centre is the mean energy of the middle 80% of its filled states, over all its element's atoms, and its marks are the means around their 10% and 90% points. Its count includes its share of the bonds, so a formally empty shell has one too.", "What a shell has below the lowest energy that is counted, as in the 2s bands of N, O and F, is left out, so its count can be short.", "Energies are from the valence-band top, and states are counted down to −12 eV, or −17 for Rb 4p and As 4s. A shell may have gaps between its marks, so its centre is a mean and needn't be a level. Weight in a distant band can pull a mark far out, and the centre too.", "The shares of the highest filled and the lowest empty state are means over any states that are degenerate with them. Those within 0.3 eV can differ, since a flatter band nearby can outweigh that state.", "These states are calculated without spin–orbit coupling, which would split Rb 4p.", "The remaining notes are on the crystal's structure and ground state.", "The gap in r²SCAN is typically 20 to 30% too narrow, by our tests."], "caution": "Some of these results are doubtful; see the notes after them.", "structure": {"cell": {"a": 8.979, "b": 8.808, "c": 5.101}, "sites": [["Rb", "4a", 0.0046, 0.2045, 0], ["Be", "4a", 0.1814, 0.4094, 0.4924], ["As", "4a", 0.183, 0.5836, 0.9908], ["O", "4a", -0.0016, 0.6049, 0.9836], ["O", "4a", 0.241, 0.4433, 0.7885], ["O", "4a", 0.2441, 0.2477, 0.3839], ["O", "4a", 0.2425, 0.5445, 0.2971]], "relaxed_in": "r²SCAN", "starting_structure": "a guess, made by putting other elements into another crystal's structure, and relaxing or resizing it with learned potentials"}, "values": {"filled_shells": {"Rb 4p": {"electrons_per_atom": 6.0, "centre_eV": -8.41, "lower_mark_eV": -8.6, "upper_mark_eV": -8.1}, "As 4s": {"electrons_per_atom": 0.5, "centre_eV": -8.5, "lower_mark_eV": -8.9, "upper_mark_eV": -7.5}, "As 4p": {"electrons_per_atom": 1.2, "centre_eV": -4.7, "lower_mark_eV": -5.7, "upper_mark_eV": -2.4}, "O 2p": {"electrons_per_atom": 5.0, "centre_eV": -2.18, "lower_mark_eV": -5.9, "upper_mark_eV": -0.5}}, "shares_within_0.3_eV_of_the_valence_band_top_percent": {"O 2p": 98, "the rest": 2}, "shares_within_0.3_eV_of_the_conduction_band_bottom_percent": {"O 2p": 14, "As 4s": 11, "the rest": 74}, "shares_of_the_highest_filled_state_percent": {"O 2p": 98, "the rest": 1}, "shares_of_the_lowest_empty_state_percent": {"O 2p": 12, "As 4s": 10, "the rest": 78}}, "ground_state": {"method": "r²SCAN", "program": "our DFT code", "energy_above_hull_meV_per_atom": 0, "magnetic_order": "none"}, "notes_on_the_results": {"notes": ["The highest energy at which Rb 4p holds most of the states is −7.96 eV, and the next band begins 1.95 eV above that.", "The rest of the states lies in shells that aren't named, such as most elements' outer s, or in no orbital, as between the atoms. At the conduction-band bottom it is so large that the named shells are a poor description. Most metals' empty p shells aren't projected on, so their neighbours' counts and shares take in part of that weight."]}, "run_times": {"this_property": ["Our DFT code, r²SCAN single point with density of states (28 atoms, 45 k-points, 539-point k-mesh for the density of states): 2.4 min on 16 vCPUs (Intel Xeon)."]}}